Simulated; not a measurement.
{"series": "Adsorption of compounds of Ti on fluorinated bixbyite Y₂O₃(111), with 3.1 bridging F per nm²", "what_changes": "the ligands", "about": "These values are gathered from the members' own records, and the series may have further members that aren't given here. A pair of members is compared in the methods that have both. The methods disagree on it if two put it in opposite orders, each by more than any stated margin, and it's otherwise too close to tell if one is within that margin. Signs are counted likewise. A percentage is null where the mean size is within the margin. Agreement between methods doesn't show that they're right.", "quantities": [{"quantity": "adsorption energy, in eV", "methods_and_checks": ["Plane-wave PAW DFT, with one adsorbate in a periodic slab's cell. A learned potential proposed the poses, r²SCAN+rVV10 relaxed the best, and the other functionals took its lowest structure, which they relaxed again on metals and left as it was elsewhere, so another form may be lower in them. Each value is for the lowest structure found in which the adsorbate stays whole, counted from the clean slab and the free adsorbate, and is negative for binding. A member that reacted in every start, or in effect in its lowest structure, is missing. Reactions weren't searched for and no barrier was calculated, so a member with no remark on a lower product may be only metastable too. Members can also differ in their cell, as each one's coverage shows, and unlike surfaces in their slab's thickness and in how fully they're ended."], "members": [{"member": "TiCl4", "note": "0.5 per nm²; Ti bonded to the surface's O at 1.78 Å, with 2 Ti–Cl bonds much stretched, with 2 Y–O bonds of the slab opened; its class is unchecked against measurements; its own record has a doubt", "r²SCAN+rVV10": -2.84, "rev-vdW-DF2": -2.26, "RPBE-D3": -1.9, "HSE06-D3": -3.08, "ωB97M-V": -2.96}, {"member": "Ti(NMe2)4", "note": "0.5 per nm²; Ti bonded to the surface's O at 2.07 Å; its class is unchecked against measurements", "r²SCAN+rVV10": -2.06, "rev-vdW-DF2": -1.52, "RPBE-D3": -1.54, "HSE06-D3": -2.21, "ωB97M-V": -2.1}, {"member": "Ti(OiPr)4", "note": "0.5 per nm²; Ti bonded to the surface's O at 1.95 Å; its class is unchecked against measurements", "r²SCAN+rVV10": -3.3, "rev-vdW-DF2": -2.73, "RPBE-D3": -2.5, "HSE06-D3": -3.52, "ωB97M-V": -3.43}], "agreement": {"margin": 0.05, "all methods": {"on_each_member's_sign": {"agree": 3, "disagree": 0}, "on_each_pair's_order": {"agree": 3, "disagree": 0}}, "rev-vdW-DF2 against r²SCAN+rVV10": {"on_each_member's_sign": {"agree": 3, "disagree": 0}, "on_each_pair's_order": {"agree": 3, "disagree": 0}, "mean_difference": 0.563, "mean_absolute_difference_as_percent_of_the_mean_size": 20.6, "mean_absolute_difference_in_changes_between_members_as_percent_of_their_mean_size": 3.2}, "RPBE-D3 against r²SCAN+rVV10": {"on_each_member's_sign": {"agree": 3, "disagree": 0}, "on_each_pair's_order": {"agree": 3, "disagree": 0}, "mean_difference": 0.753, "mean_absolute_difference_as_percent_of_the_mean_size": 27.6, "mean_absolute_difference_in_changes_between_members_as_percent_of_their_mean_size": 33.9}, "HSE06-D3 against r²SCAN+rVV10": {"on_each_member's_sign": {"agree": 3, "disagree": 0}, "on_each_pair's_order": {"agree": 3, "disagree": 0}, "mean_difference": -0.203, "mean_absolute_difference_as_percent_of_the_mean_size": 7.4, "mean_absolute_difference_in_changes_between_members_as_percent_of_their_mean_size": 7.3}, "ωB97M-V against r²SCAN+rVV10": {"on_each_member's_sign": {"agree": 3, "disagree": 0}, "on_each_pair's_order": {"agree": 3, "disagree": 0}, "mean_difference": -0.0967, "mean_absolute_difference_as_percent_of_the_mean_size": 3.5, "mean_absolute_difference_in_changes_between_members_as_percent_of_their_mean_size": 7.3}}}]}